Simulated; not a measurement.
{"series": "The cleavage of zinc-blende CdTe", "what_changes": "the plane", "about": "These values are gathered from the members' own records, and the series may have further members that aren't given here. A pair of members is compared in the methods that have both. The methods disagree on it if two put it in opposite orders, each by more than any stated margin, and it's otherwise too close to tell if one is within that margin. Signs are counted likewise. A percentage is null where the mean size is within the margin. Agreement between methods doesn't show that they're right.", "quantities": [{"quantity": "the lowest relaxed work of separation, in J/m²", "methods_and_checks": ["The work of separation is the energy to part the crystal at a cut, per unit area, and so is the sum of the two new faces' energies. The rigid one moves the two sides apart with no atom relaxed, and the traction is its slope with the opening. r²SCAN relaxed a member in VASP 6.6.1 (a patched build), and any other functional is a single point on its structures, strained to its own lattice but for HSE06 and r²SCAN+rVV10. On the cases calculated so far, the main method missed its check against published measurements, most of them taken from abstracts or at second hand: Griffith's toughness was off by 31% (0.18 MPa√m) at the median of 37 measured planes of brittle crystals, and too low in 25, and the order was right in 92% of the pairs whose measurements differ by over 30%. The plane of lowest toughness was one that is seen to cleave most readily in 36 of 47 crystals."], "members": [{"member": "(1 1 1)", "note": "From either of two starts, a single point for PBEsol's value kept under half the moments of the state that it repeats, so it may be another magnetic state's. The narrow slab's relaxation reaches its held middle, whose bonds changed by up to 4.3% and whose forces reach 0.3 eV/Å. So a thicker slab may give a lower work. The narrow slab relaxed without the dipole correction, though its faces' levels differ by 3.0 eV. With it its ions would move a little, and those levels with them. The cut's two faces differ, and charge or a field can pass between them through so thin a slab. The work may then depend on its thickness. The rigid cut has no gap, as is usual for a polar cut, whose work may be much lower with a stepped cut in a larger cell than was searched.", "r2SCAN": 0.758, "PBEsol": 0.748, "r2SCAN+rVV10": 0.931, "HSE06": 0.721}, {"member": "(1 0 0)", "note": "From either of two starts, a single point for PBEsol's value kept under half the moments of the state that it repeats, so it may be another magnetic state's. The narrow slab relaxed without the dipole correction, though its faces' levels differ by 2.0 eV. With it its ions would move a little, and those levels with them. Even in the plane's own cell, the clean faces are a reconstruction that the search found, and which may need heat to form. Relaxed as they were cut, their work without spin is 0.27 J/m², or 13%, higher. The cut's two faces differ, and charge or a field can pass between them through so thin a slab. The work may then depend on its thickness. The rigid cut has no gap, as is usual for a polar cut, whose work may be much lower with a stepped cut in a larger cell than was searched.", "r2SCAN": 0.707, "PBEsol": 0.705, "r2SCAN+rVV10": 0.885, "HSE06": 0.651}, {"member": "(1 1 0)", "r2SCAN": 0.547, "PBEsol": 0.55, "r2SCAN+rVV10": 0.737, "HSE06": 0.483}], "agreement": {"margin": 0.03, "all methods": {"on_each_member's_sign": {"agree": 3, "disagree": 0}, "on_each_pair's_order": {"agree": 3, "disagree": 0}}, "PBEsol against r2SCAN": {"on_each_member's_sign": {"agree": 3, "disagree": 0}, "on_each_pair's_order": {"agree": 3, "disagree": 0}, "mean_difference": -0.003, "mean_absolute_difference_as_percent_of_the_mean_size": 0.7, "mean_absolute_difference_in_changes_between_members_as_percent_of_their_mean_size": 6.2}, "r2SCAN+rVV10 against r2SCAN": {"on_each_member's_sign": {"agree": 3, "disagree": 0}, "on_each_pair's_order": {"agree": 3, "disagree": 0}, "mean_difference": 0.18, "mean_absolute_difference_as_percent_of_the_mean_size": 26.9, "mean_absolute_difference_in_changes_between_members_as_percent_of_their_mean_size": 8.1}, "HSE06 against r2SCAN": {"on_each_member's_sign": {"agree": 3, "disagree": 0}, "on_each_pair's_order": {"agree": 3, "disagree": 0}, "mean_difference": -0.0523, "mean_absolute_difference_as_percent_of_the_mean_size": 7.8, "mean_absolute_difference_in_changes_between_members_as_percent_of_their_mean_size": 12.8}}}, {"quantity": "the rigid work of separation, in J/m²", "methods_and_checks": ["The work of separation is the energy to part the crystal at a cut, per unit area, and so is the sum of the two new faces' energies. The rigid one moves the two sides apart with no atom relaxed, and the traction is its slope with the opening. r²SCAN relaxed a member in VASP 6.6.1 (a patched build), and any other functional is a single point on its structures, strained to its own lattice but for HSE06 and r²SCAN+rVV10. On the cases calculated so far, the main method missed its check against published measurements, most of them taken from abstracts or at second hand: Griffith's toughness was off by 31% (0.18 MPa√m) at the median of 37 measured planes of brittle crystals, and too low in 25, and the order was right in 92% of the pairs whose measurements differ by over 30%. The plane of lowest toughness was one that is seen to cleave most readily in 36 of 47 crystals."], "members": [{"member": "(1 1 1)", "note": "From either of two starts, a single point for PBEsol's value kept under half the moments of the state that it repeats, so it may be another magnetic state's. The narrow slab's relaxation reaches its held middle, whose bonds changed by up to 4.3% and whose forces reach 0.3 eV/Å. So a thicker slab may give a lower work. The narrow slab relaxed without the dipole correction, though its faces' levels differ by 3.0 eV. With it its ions would move a little, and those levels with them. The cut's two faces differ, and charge or a field can pass between them through so thin a slab. The work may then depend on its thickness. The rigid cut has no gap, as is usual for a polar cut, whose work may be much lower with a stepped cut in a larger cell than was searched.", "r2SCAN": 1.6, "PBEsol": 1.501, "r2SCAN+rVV10": 1.778}, {"member": "(1 0 0)", "note": "From either of two starts, a single point for PBEsol's value kept under half the moments of the state that it repeats, so it may be another magnetic state's. The narrow slab relaxed without the dipole correction, though its faces' levels differ by 2.0 eV. With it its ions would move a little, and those levels with them. Even in the plane's own cell, the clean faces are a reconstruction that the search found, and which may need heat to form. Relaxed as they were cut, their work without spin is 0.27 J/m², or 13%, higher. The cut's two faces differ, and charge or a field can pass between them through so thin a slab. The work may then depend on its thickness. The rigid cut has no gap, as is usual for a polar cut, whose work may be much lower with a stepped cut in a larger cell than was searched.", "r2SCAN": 2.28, "PBEsol": 2.29, "r2SCAN+rVV10": 2.48}, {"member": "(1 1 0)", "r2SCAN": 1.027, "PBEsol": 1.033, "r2SCAN+rVV10": 1.227}], "agreement": {"margin": 0.03, "all methods": {"on_each_member's_sign": {"agree": 3, "disagree": 0}, "on_each_pair's_order": {"agree": 3, "disagree": 0}}, "PBEsol against r2SCAN": {"on_each_member's_sign": {"agree": 3, "disagree": 0}, "on_each_pair's_order": {"agree": 3, "disagree": 0}, "mean_difference": -0.0277, "mean_absolute_difference_as_percent_of_the_mean_size": 2.3, "mean_absolute_difference_in_changes_between_members_as_percent_of_their_mean_size": 8.7}, "r2SCAN+rVV10 against r2SCAN": {"on_each_member's_sign": {"agree": 3, "disagree": 0}, "on_each_pair's_order": {"agree": 3, "disagree": 0}, "mean_difference": 0.193, "mean_absolute_difference_as_percent_of_the_mean_size": 11.8, "mean_absolute_difference_in_changes_between_members_as_percent_of_their_mean_size": 1.8}}}, {"quantity": "the peak of the rigid traction, in GPa", "methods_and_checks": ["The work of separation is the energy to part the crystal at a cut, per unit area, and so is the sum of the two new faces' energies. The rigid one moves the two sides apart with no atom relaxed, and the traction is its slope with the opening. r²SCAN relaxed a member in VASP 6.6.1 (a patched build), and any other functional is a single point on its structures, strained to its own lattice but for HSE06 and r²SCAN+rVV10. On the cases calculated so far, the main method missed its check against published measurements, most of them taken from abstracts or at second hand: Griffith's toughness was off by 31% (0.18 MPa√m) at the median of 37 measured planes of brittle crystals, and too low in 25, and the order was right in 92% of the pairs whose measurements differ by over 30%. The plane of lowest toughness was one that is seen to cleave most readily in 36 of 47 crystals."], "members": [{"member": "(1 1 1)", "note": "From either of two starts, a single point for PBEsol's value kept under half the moments of the state that it repeats, so it may be another magnetic state's. The narrow slab's relaxation reaches its held middle, whose bonds changed by up to 4.3% and whose forces reach 0.3 eV/Å. So a thicker slab may give a lower work. The narrow slab relaxed without the dipole correction, though its faces' levels differ by 3.0 eV. With it its ions would move a little, and those levels with them. The cut's two faces differ, and charge or a field can pass between them through so thin a slab. The work may then depend on its thickness. The rigid cut has no gap, as is usual for a polar cut, whose work may be much lower with a stepped cut in a larger cell than was searched.", "r2SCAN": 8.02, "PBEsol": 8.04, "r2SCAN+rVV10": 8.57}, {"member": "(1 0 0)", "note": "From either of two starts, a single point for PBEsol's value kept under half the moments of the state that it repeats, so it may be another magnetic state's. The narrow slab relaxed without the dipole correction, though its faces' levels differ by 2.0 eV. With it its ions would move a little, and those levels with them. Even in the plane's own cell, the clean faces are a reconstruction that the search found, and which may need heat to form. Relaxed as they were cut, their work without spin is 0.27 J/m², or 13%, higher. The cut's two faces differ, and charge or a field can pass between them through so thin a slab. The work may then depend on its thickness. The rigid cut has no gap, as is usual for a polar cut, whose work may be much lower with a stepped cut in a larger cell than was searched.", "r2SCAN": 12.3, "PBEsol": 12.1, "r2SCAN+rVV10": 12.8}, {"member": "(1 1 0)", "r2SCAN": 6.71, "PBEsol": 7.05, "r2SCAN+rVV10": 7.29}], "agreement": {"margin": 0.3, "all methods": {"on_each_member's_sign": {"agree": 3, "disagree": 0}, "on_each_pair's_order": {"agree": 3, "disagree": 0}}, "PBEsol against r2SCAN": {"on_each_member's_sign": {"agree": 3, "disagree": 0}, "on_each_pair's_order": {"agree": 3, "disagree": 0}, "mean_difference": 0.0533, "mean_absolute_difference_as_percent_of_the_mean_size": 2.1, "mean_absolute_difference_in_changes_between_members_as_percent_of_their_mean_size": 9.7}, "r2SCAN+rVV10 against r2SCAN": {"on_each_member's_sign": {"agree": 3, "disagree": 0}, "on_each_pair's_order": {"agree": 3, "disagree": 0}, "mean_difference": 0.543, "mean_absolute_difference_as_percent_of_the_mean_size": 6.0, "mean_absolute_difference_in_changes_between_members_as_percent_of_their_mean_size": 1.4}}}, {"quantity": "Griffith's toughness at its least, in MPa√m", "methods_and_checks": ["The work of separation is the energy to part the crystal at a cut, per unit area, and so is the sum of the two new faces' energies. The rigid one moves the two sides apart with no atom relaxed, and the traction is its slope with the opening. r²SCAN relaxed a member in VASP 6.6.1 (a patched build), and any other functional is a single point on its structures, strained to its own lattice but for HSE06 and r²SCAN+rVV10. On the cases calculated so far, the main method missed its check against published measurements, most of them taken from abstracts or at second hand: Griffith's toughness was off by 31% (0.18 MPa√m) at the median of 37 measured planes of brittle crystals, and too low in 25, and the order was right in 92% of the pairs whose measurements differ by over 30%. The plane of lowest toughness was one that is seen to cleave most readily in 36 of 47 crystals."], "members": [{"member": "(1 1 1)", "note": "From either of two starts, a single point for PBEsol's value kept under half the moments of the state that it repeats, so it may be another magnetic state's. The narrow slab's relaxation reaches its held middle, whose bonds changed by up to 4.3% and whose forces reach 0.3 eV/Å. So a thicker slab may give a lower work. The narrow slab relaxed without the dipole correction, though its faces' levels differ by 3.0 eV. With it its ions would move a little, and those levels with them. The cut's two faces differ, and charge or a field can pass between them through so thin a slab. The work may then depend on its thickness. The rigid cut has no gap, as is usual for a polar cut, whose work may be much lower with a stepped cut in a larger cell than was searched.", "r2SCAN": 0.183}, {"member": "(1 0 0)", "note": "From either of two starts, a single point for PBEsol's value kept under half the moments of the state that it repeats, so it may be another magnetic state's. The narrow slab relaxed without the dipole correction, though its faces' levels differ by 2.0 eV. With it its ions would move a little, and those levels with them. Even in the plane's own cell, the clean faces are a reconstruction that the search found, and which may need heat to form. Relaxed as they were cut, their work without spin is 0.27 J/m², or 13%, higher. The cut's two faces differ, and charge or a field can pass between them through so thin a slab. The work may then depend on its thickness. The rigid cut has no gap, as is usual for a polar cut, whose work may be much lower with a stepped cut in a larger cell than was searched.", "r2SCAN": 0.167}, {"member": "(1 1 0)", "r2SCAN": 0.147}]}]}